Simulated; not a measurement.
{"formula": "InTa3(PO4)6", "space_group": "Pc", "property": "a calculation that gave no result", "of": {"calculation": "a switching path"}, "method": {"name": "a switching path, for the crystal as relaxed in r²SCAN", "program": "The DFT code for the ground state"}, "notes": ["The remaining notes are on the crystal's structure and ground state.", "In a wide-gap oxide of Ti, V, Nb, Ta, Mo or W, the gap in r²SCAN is typically 0 to 15% below the measured edge of absorption, by our tests."], "structure": {"cell": {"a": 8.687, "b": 8.8, "c": 14.916, "beta": 125.13}, "sites": [["In", "2a", 0.001, 0.2182, 0.0006], ["Ta", "2a", 0.2389, 0.2181, 0.7386], ["Ta", "2a", 0.5083, 0.2838, 0.5058], ["Ta", "2a", 0.7405, 0.2826, 0.2375], ["P", "2a", 0.1157, 0.1407, 0.4737], ["P", "2a", 0.3428, 0.3625, 0.9762], ["P", "2a", 0.408, 0.1379, 0.2642], ["P", "2a", 0.6198, 0.3673, 0.7635], ["P", "2a", 0.8351, 0.002, 0.6183], ["P", "2a", 0.9086, 0.4985, 0.6267], ["O", "2a", 0.0107, 0.1028, 0.6934], ["O", "2a", 0.0777, 0.0254, 0.9513], ["O", "2a", 0.093, 0.4069, 0.6904], ["O", "2a", 0.1752, 0.1877, 0.5888], ["O", "2a", 0.1828, 0.3672, -0.0126], ["O", "2a", 0.2259, 0.199, 0.1694], ["O", "2a", 0.2743, 0.1845, 0.4611], ["O", "2a", 0.3052, 0.2497, 0.8858], ["O", "2a", 0.3777, 0.4801, 0.4449], ["O", "2a", 0.3901, 0.0306, 0.7855], ["O", "2a", 0.4604, 0.3361, 0.7778], ["O", "2a", 0.4712, 0.2278, 0.3691], ["O", "2a", 0.537, 0.3376, 0.6422], ["O", "2a", 0.5296, 0.3125, 0.0828], ["O", "2a", 0.5705, 0.1505, 0.2503], ["O", "2a", 0.6566, 0.0978, 0.5746], ["O", "2a", 0.663, 0.4603, 0.2832], ["O", "2a", 0.7475, 0.3828, 0.5623], ["O", "2a", 0.7874, 0.2684, 0.8351], ["O", "2a", 0.8341, 0.0651, 0.0259], ["O", "2a", 0.8343, 0.1182, 0.1937], ["O", "2a", 0.8972, 0.3928, 0.0469], ["O", "2a", 0.8896, 0.4255, 0.2134], ["O", "2a", 0.9443, 0.2404, 0.3903]], "relaxed_in": "r²SCAN", "starting_structure": "a guess, made by putting other elements into another crystal's structure, and relaxing or resizing it with learned potentials"}, "ground_state": {"method": "r²SCAN", "program": "dft", "energy_above_hull_meV_per_atom": 0, "magnetic_order": "none"}, "notes_on_the_results": {"notes": ["The polarisation would be the change from a reference, a non-polar structure halfway to the reversed crystal, and each near one that DFT was given couldn't be relaxed, or changed too far as it relaxed. The search went on to far references, which take a large shear, or a shift of over 1.2 Å for some atom or 0.56 Å as a root mean square. Their paths' values are printed only for comparison, since a real crystal may well not switch by so long a route. A far one, in space group P2/c, lies 185 meV per atom above the crystal. Its unrelaxed path's barrier is 1320 meV per atom, and it carries 50.2 μC/cm². Of two far references that were found, DFT was given only the one that a learned potential, PET-OMat, chose after relaxing each itself. No value here is the potential's."]}, "run_times": {"this_calculation": ["r²SCAN relaxation, 3 runs (68 atoms, 12 k-points): from 12 s (2 steps) to 88 s (17 steps) on 16 vCPUs, summing to 2.7 min.", "r²SCAN single point, 2 runs (68 atoms, 48 k-points): 21 to 22 s each on 16 vCPUs (AMD EPYC).", "The learned potential PET-OMat, screening of polarisation-switching paths (68 atoms, 2 paths): 84 s on 4 vCPUs (AMD EPYC).", "r²SCAN single point with band energies, 2 runs (68 atoms, 12 k-points): 20 s (bands at 5 k-points) and 1.7 min (bands at 49 k-points) on 16 vCPUs (Intel Xeon).", "r²SCAN single point with Berry-phase polarisation, 12 runs (68 atoms, 18 k-points): 14 to 42 s each on 16 vCPUs, summing to 4.7 min.", "Together these used 2.8 vCPU-hours."]}}